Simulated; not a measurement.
{"series": "Core-level shifts of the host's atoms around a guest on a site of Sc next to F on a site of O in bixbyite Sc₂O₃", "what_changes": "the guest and the charge, and with them at times the shape or the kind of site", "about": "These values are gathered from the members' own records, and the series may have further members that aren't given here. A pair of members is compared in the methods that have both. The methods disagree on it if two put it in opposite orders, each by more than any stated margin, and it's otherwise too close to tell if one is within that margin. Signs are counted likewise. A percentage is null where the mean size is within the margin. Agreement between methods doesn't show that they're right.", "quantities": [{"quantity": "the Sc 2p shift of the defect's own Sc, or else of the one whose bonds it changes most, or if our count of bonds finds none, of the one within 5.5 Å that has the largest initial-state shift, against its own site in the perfect crystal (or, if it's on none, the mean of the sites), in eV", "methods_and_checks": ["Each is a ΔSCF shift in VASP, with a whole core hole, on r²SCAN's structure in a cell of 160 sites, and is positive for a higher binding energy. A small v is a vacancy. This method missed its lab check: r²SCAN's shifts of hosts' atoms were a mean 56% off those measured for the same bonds at surfaces, at interfaces and in films, mostly too large at charged defects and too small at neutral ones, and its shifts of guests were 89% off. That of Si–H in silicon had the wrong sign, and no metal's line was checked."], "members": [{"member": "Al_Sc–F_O(+1)", "note": "The Sc is on or near a site of its own, 2.3 Å from the nearest part of the defect, and has 5 O at 2.03 to 2.16 Å and 1 F at 2.27 Å. The site of Sc that holds Al is of kind 1 of 2, which has 6 O at 2.12 Å in the perfect crystal.", "r²SCAN": 0.46, "HSE06": 0.5, "PBEsol": 0.43}, {"member": "Al_Sc–F_O(-1)", "note": "The Sc is on or near a site of its own, 2.2 Å from the nearest part of the defect, and has 5 O at 2.06 to 2.31 Å and 1 F at 2.19 Å. The site of Sc that holds Al is of kind 1 of 2, which has 6 O at 2.12 Å in the perfect crystal. With the hole the lowest empty level lies only 0.20 eV in PBEsol above the highest filled one, at this k-point. So some charge may have fallen towards that hole, or another final state may lie close by, and this shift is less sure.", "r²SCAN": -1.98, "HSE06": -2.5, "PBEsol": -1.68}], "agreement": {"margin": 0.1, "all methods": {"on_each_member's_sign": {"agree": 2, "disagree": 0}, "on_each_pair's_order": {"agree": 1, "disagree": 0}}, "HSE06 against r²SCAN": {"on_each_member's_sign": {"agree": 2, "disagree": 0}, "on_each_pair's_order": {"agree": 1, "disagree": 0}, "mean_difference": -0.24, "mean_absolute_difference_as_percent_of_the_mean_size": 23.0, "mean_absolute_difference_in_changes_between_members_as_percent_of_their_mean_size": 23.0}, "PBEsol against r²SCAN": {"on_each_member's_sign": {"agree": 2, "disagree": 0}, "on_each_pair's_order": {"agree": 1, "disagree": 0}, "mean_difference": 0.135, "mean_absolute_difference_as_percent_of_the_mean_size": 13.5, "mean_absolute_difference_in_changes_between_members_as_percent_of_their_mean_size": 13.5}}}]}